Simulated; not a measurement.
{"formula": "Ba2CaPo3", "space_group": "P-3m1", "property": "band gap", "method": {"name": "HSE06, without phonons or spin–orbit coupling, but for the values that name the coupling", "program": "dft", "known_error": "We have no test against measurement on compounds of Po or At, and in our tests on 56 of Tl, Pb or Bi, HSE06 without spin–orbit coupling missed the measured gap by 0.5 eV on average, and was usually too wide."}, "notes": ["The change that spin–orbit coupling makes to the gap is from HSE06 made self-consistent with it.", "The gap with the coupling is the one to compare with measurement.", "In our tests on 16 gaps under 4 eV, HSE06 with the coupling was 0.2 eV narrower than measured on average, and it can be 1 eV narrower in an ionic crystal.", "The remaining notes are on the crystal's structure and ground state.", "Nearly all the compounds of Po from which the hull is built are copies of like elements' compounds, so a missing competing phase is likelier than usual."], "values": {"band_gap_eV": 1.95, "gap_type": "indirect", "valence_top_at": "Γ", "conduction_bottom_at": "M", "least_direct_gap_eV": 2.44, "least_direct_gap_at": "Γ", "band_gap_with_spin_orbit_eV": 1.15, "least_direct_gap_with_spin_orbit_eV": 1.66}, "structure": {"cell": {"a": 4.898, "c": 12.031}, "sites": [["Ba", "2d", "1/3", "2/3", 0.3231], ["Ca", "1a", 0, 0, 0], ["Po", "1b", 0, 0, 0.5], ["Po", "2d", "1/3", "2/3", 0.8547]], "relaxed_in": "r²SCAN+rVV10", "starting_structure": "a guess, made by putting other elements into another crystal's structure, with its cell estimated from like compounds, by learned potentials and a fit to DFT's volumes"}, "ground_state": {"method": "r²SCAN+rVV10", "program": "dft", "energy_above_hull_meV_per_atom": 19, "band_gap_eV": 1.63, "band_gap_with_spin_orbit_eV": 0.91, "magnetic_order": "none"}, "run_times": {"this_property": ["HSE06 single point with band energies (6 atoms, 50 k-points, bands at 1 k-point): 25 s on 16 vCPUs (Intel Xeon).", "HSE06 single point (6 atoms, 36 k-points): 12 s on 16 vCPUs (Intel Xeon).", "HSE06+SOC single point (6 atoms, 36 k-points): 3.4 min on 16 vCPUs (Intel Xeon).", "Together these used 64 vCPU-minutes."]}}